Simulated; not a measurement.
{"title": "Ordered monolayers of R–SO₃H (R = octadecyl) on bare W(110)", "method": "Plane-wave PAW DFT in VASP 6.6.1, at 0 K with no vibrations. rev-vdW-DF2 relaxed the structures, and r²SCAN+rVV10, optB88-vdW and BEEF-vdW are single points on those. The three vdW-DFs use VASP's recommended PAW datasets at 500 eV, and r²SCAN+rVV10 harder ones at 600 eV. The single points have real-space projectors, a dipole correction and on a metal a finer mesh of k-points than the relaxations. Smearing is Gaussian, of 0.15 eV on a metal and otherwise 0.03, and energies are extrapolated to none. At each density, rigid molecules with extended chains were packed from random starts, the learned potential PET-MAD-S with D3 relaxed and varied the best of those, and DFT relaxed the lowest few. The free molecule is the lowest of up to four conformers, with its chain extended.", "known_errors": "This kind of calculation missed our marks against measured monolayers, each of which was compared at its measured density, or else at the one with the lowest energy per molecule. For 33 layers the change of work function was off by 0.5 to 0.6 eV (69 to 87%, by the functional), mostly too negative, which is about as poor as guessing one value. Only 8 of those were measured from a clean face, and there rev-vdW-DF2 was off by 0.4 eV (56%). The tilts of 22 were off by 23° (109%), mostly too large. The thicknesses of 13 were off by 18%, and the densities of 18 by 19%, both mostly too small. The energies are unchecked. A second, harder search of 55 random layers found a packing over 0.1 eV lower for 3 of them, by up to 0.3 eV (16%). It moved their changes of work function, which depend strongly on the packing, by about 0.14 eV (12%) on average, and by up to 1.6 eV. Finer k-points moved 16 layers' energies by at most 0.02 eV (0.3% on average). The layer is a perfect crystal with at most three molecules in its cell, on a flat face. So small a cell can space the heads unevenly, which overstates a layer's crowding. A real layer has disordered chains, domains and pinholes, and may rebuild the face, as thiolates do on Cu, Ag and Au by binding adatoms. The search started from the stated form of the head, with acidic protons free to move, so another form may be lower. No barrier to forming the layer, or to its falling apart, was calculated. The energies leave out the entropy that a gas loses on binding, and any solvent, so they don't by themselves say which density forms. ", "face": {"name": "bare W(110)", "made": "The slab was cut from the bulk crystal, with 4 atomic layers. The lowest 2 are held at the bulk's places. It keeps the lattice constants of r²SCAN+rVV10, and was relaxed again in each layer's own cell."}, "molecule": {"formula": "C₁₈H₃₈O₃S", "smiles": "OS(=O)(=O)CCCCCCCCCCCCCCCCCC", "R": "octadecyl"}, "equation": "R–SO₃H → RSO₃* + ½ H₂", "notation": "* marks what is on the face, and a negative energy is downhill from the clean face and the gas. A tilt is from the face's normal, and the thickness runs from the clean face's highest atom to each molecule's highest, both other than H, and is averaged over the cell's molecules. The change of work function is that of the vacuum level over the face, against that under the slab.", "layers": [{"molecules_per_nm²": 4.72, "area_per_molecule_Å²": 21.2, "molecules_in_the_cell": 1, "k_points": "9×10", "energy_of_the_equation_per_molecule_eV": {"rev-vdW-DF2": -3.98, "r²SCAN+rVV10": -4.23, "optB88-vdW": -4.69, "BEEF-vdW": -3.3}, "energy_per_area_in_rev-vdW-DF2_eV_per_nm²": -18.8, "change_of_work_function_eV": {"rev-vdW-DF2": -3.45, "r²SCAN+rVV10": -3.58, "optB88-vdW": -3.42, "BEEF-vdW": -3.32}, "work_function_of_the_clean_slab_eV": {"rev-vdW-DF2": 5.07, "r²SCAN+rVV10": 5.02, "optB88-vdW": 5.07, "BEEF-vdW": 5.07}, "tilt_of_each_tail_degrees": [33], "thickness_Å": 22.2, "gauche_bonds_within_the_cell's_tails": 0, "each_molecule's_bonds_to_the_face_Å": ["O–W 2.23, O–W 2.25, O–W 2.25"], "packings_relaxed_with_the_potential": 77, "DFT's_other_packings_above_it_eV_per_molecule": [0.03, 0.04]}, {"molecules_per_nm²": 4.04, "area_per_molecule_Å²": 24.7, "molecules_in_the_cell": 2, "k_points": "5×8", "energy_of_the_equation_per_molecule_eV": {"rev-vdW-DF2": -3.84, "r²SCAN+rVV10": -4.1, "optB88-vdW": -4.53, "BEEF-vdW": -3.11}, "energy_per_area_in_rev-vdW-DF2_eV_per_nm²": -15.5, "change_of_work_function_eV": {"rev-vdW-DF2": -3.32, "r²SCAN+rVV10": -3.46, "optB88-vdW": -3.28, "BEEF-vdW": -3.19}, "work_function_of_the_clean_slab_eV": {"rev-vdW-DF2": 5.06, "r²SCAN+rVV10": 5.02, "optB88-vdW": 5.08, "BEEF-vdW": 5.07}, "tilt_of_each_tail_degrees": [46, 46], "thickness_Å": 19.4, "gauche_bonds_within_the_cell's_tails": 0, "each_molecule's_bonds_to_the_face_Å": ["O–W 2.22, O–W 2.29, O–W 2.32", "O–W 2.23, O–W 2.24, O–W 2.25"], "packings_relaxed_with_the_potential": 78, "DFT's_other_packings_above_it_eV_per_molecule": [0.03, 0.11]}, {"molecules_per_nm²": 3.54, "area_per_molecule_Å²": 28.3, "molecules_in_the_cell": 1, "k_points": "8×8", "energy_of_the_equation_per_molecule_eV": {"rev-vdW-DF2": -3.83, "r²SCAN+rVV10": -4.05, "optB88-vdW": -4.52, "BEEF-vdW": -3.21}, "energy_per_area_in_rev-vdW-DF2_eV_per_nm²": -13.6, "change_of_work_function_eV": {"rev-vdW-DF2": -3.09, "r²SCAN+rVV10": -3.26, "optB88-vdW": -3.05, "BEEF-vdW": -2.97}, "work_function_of_the_clean_slab_eV": {"rev-vdW-DF2": 5.07, "r²SCAN+rVV10": 5.02, "optB88-vdW": 5.06, "BEEF-vdW": 5.06}, "tilt_of_each_tail_degrees": [52], "thickness_Å": 17.4, "gauche_bonds_within_the_cell's_tails": 0, "each_molecule's_bonds_to_the_face_Å": ["O–W 2.22, O–W 2.24, O–W 2.32"], "packings_relaxed_with_the_potential": 78, "DFT's_other_packings_above_it_eV_per_molecule": [0.06, 0.07]}], "between_the_densities": {"molecules_per_nm²_with_the_lowest_energy_per_molecule": {"rev-vdW-DF2": 4.72, "r²SCAN+rVV10": 4.72, "optB88-vdW": 4.72, "BEEF-vdW": 4.72}, "one_density_is_within_0.05_eV_of_the_lowest_in_every_method": true, "energy_of_each_added_molecule_eV": {"from 3.54 to 4.04 per nm²": {"rev-vdW-DF2": -3.9, "r²SCAN+rVV10": -4.4, "optB88-vdW": -4.6, "BEEF-vdW": -2.4}, "from 4.04 to 4.72 per nm²": {"rev-vdW-DF2": -4.8, "r²SCAN+rVV10": -5.0, "optB88-vdW": -5.6, "BEEF-vdW": -4.4}}, "note": "An added molecule's energy is a small difference between two layers, which magnifies their errors several times."}, "structure_of_one_layer": {"molecules_per_nm²": 4.72, "cell_Å": [[0.913, 5.162, 0.0], [-3.65, 2.581, 0.0], [0.0, 0.0, 54.0]], "atoms_Å": ["W -2.74 3.87 1.00 held", "W -1.83 5.16 3.24 held", "W -1.82 1.29 5.48", "W -0.91 2.59 7.70", "W 0.00 3.87 1.00 held", "W 0.00 0.00 3.24 held", "W -2.74 3.87 5.48", "W -1.82 5.16 7.67", "W -1.83 1.29 1.00 held", "W -0.91 2.58 3.24 held", "W 0.00 3.87 5.49", "W -3.66 2.58 7.70", "O -4.36 5.40 9.93", "S -3.07 6.05 10.29", "O -1.90 5.22 9.89", "O -2.89 7.48 9.92", "C -3.03 6.05 12.07", "C -3.15 4.64 12.67", "C -2.79 4.65 14.15", "C -2.87 3.27 14.81", "C -2.45 3.29 16.28", "C -2.51 1.92 16.96", "C -2.06 1.95 18.42", "C -2.11 0.59 19.10", "C -1.65 0.62 20.56", "C -1.71 -0.74 21.25", "C -1.25 -0.71 22.71", "C -1.32 -2.07 23.40", "C -0.86 -2.03 24.85", "C -0.93 -3.39 25.55", "C -0.47 -3.35 27.01", "C -0.55 -4.70 27.71", "C -0.08 -4.65 29.17", "C -0.17 -6.01 29.87", "H -3.83 6.73 12.41", "H -2.06 6.51 12.32", "H -2.49 3.95 12.11", "H -4.18 4.27 12.51", "H -3.45 5.35 14.70", "H -1.76 5.04 14.27", "H -3.90 2.87 14.72", "H -2.22 2.56 14.26", "H -1.42 3.69 16.36", "H -3.10 4.00 16.84", "H -3.54 1.52 16.90", "H -1.88 1.21 16.39", "H -2.68 2.67 18.98", "H -1.02 2.35 18.47", "H -1.49 -0.14 18.54", "H -3.15 0.19 19.06", "H -2.27 1.35 21.13", "H -0.62 1.01 20.61", "H -2.75 -1.13 21.21", "H -1.10 -1.47 20.68", "H -1.86 0.02 23.27", "H -0.21 -0.32 22.75", "H -2.36 -2.45 23.35", "H -0.70 -2.80 22.83", "H -1.47 -1.30 25.42", "H 0.18 -1.65 24.90", "H -1.97 -3.77 25.51", "H -0.32 -4.13 24.99", "H -1.08 -2.61 27.56", "H 0.57 -2.97 27.05", "H 0.06 -5.44 27.16", "H -1.59 -5.07 27.68", "H 0.97 -4.29 29.20", "H -0.67 -3.90 29.72", "H 0.43 -6.77 29.34", "H -1.21 -6.37 29.89", "H 0.19 -5.96 30.91"]}, "run_times": ["rev-vdW-DF2 relaxation of a molecule in VASP, with the learned potential PET-MAD-S choosing the steps, 3 runs (60 atoms): 833 to 1,070 s each on 32 vCPUs (AMD EPYC).", "single points of a molecule in VASP, in rev-vdW-DF2, optB88-vdW, BEEF-vdW (60 atoms): 626 s on 32 vCPUs (AMD EPYC).", "single points of a molecule in VASP, in r²SCAN+rVV10 (60 atoms): 760 s on 32 vCPUs (AMD EPYC).", "rev-vdW-DF2 relaxation of a molecule in VASP, with the learned potential PET-MAD-S choosing the steps (2 atoms): 160 s on 8 vCPUs (AMD EPYC).", "single points of a molecule in VASP, in rev-vdW-DF2, optB88-vdW, BEEF-vdW (2 atoms): 206 s on 8 vCPUs (AMD EPYC).", "single points of a molecule in VASP, in r²SCAN+rVV10 (2 atoms): 183 s on 8 vCPUs (AMD EPYC).", "search over packings with the learned potential PET-MAD-S and D3, 2 runs (71 to 75 atoms): 373 to 396 s each on 16 vCPUs (AMD EPYC).", "rev-vdW-DF2 relaxation in VASP, with the learned potential PET-MAD-S choosing the steps, 9 runs (71 to 146 atoms): 1,406 to 9,493 s each on 32 vCPUs (AMD EPYC, Intel Xeon).", "rev-vdW-DF2 relaxation in VASP, with the learned potential PET-MAD-S choosing the steps, 8 runs (12 to 28 atoms): 564 to 4,964 s each on 16 vCPUs (AMD EPYC, Intel Xeon).", "single points in VASP, in rev-vdW-DF2, optB88-vdW, BEEF-vdW, 5 runs (71 to 146 atoms): 2,193 to 13,459 s each on 32 vCPUs (AMD EPYC).", "single points in VASP, in r²SCAN+rVV10, 6 runs (12 to 146 atoms): 4,456 to 12,679 s each on 32 vCPUs (AMD EPYC, Intel Xeon).", "single points in VASP, in rev-vdW-DF2, with spin, 3 runs (71 to 146 atoms): 852 to 3,078 s each on 32 vCPUs (AMD EPYC).", "single points in VASP, in rev-vdW-DF2, optB88-vdW, BEEF-vdW, 5 runs (12 to 28 atoms): 2,361 to 8,638 s each on 16 vCPUs (AMD EPYC, Intel Xeon).", "search over packings with the learned potential PET-MAD-S and D3 (146 atoms): 670 s on 32 vCPUs (Intel Xeon)."]}